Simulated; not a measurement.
{"material": "P4₂/mnm PbO₂(100) on R3m InSe(0001)", "family": "junctions of semiconductors and insulators", "design": {"substrate": "InSe R3m", "film": "PbO2", "fit": 1}, "method": "Our DFT code. r²SCAN+rVV10 with PAW at 480 eV and a dipole correction, on two stoichiometric slabs that meet at one interface, in vacuum. A metal's slab is about 12 Å thick, and another's about 18 to 22 Å, or less in the densest crystals. The learned potential PET-MAD, with D3, thins the strained film, relaxes each slab's far face, and searches the placings of a few stored endings. It moves a magnetic metal, and some other magnets, only as a whole, and those thin as a usual metal does. For up to three pairs of endings, DFT then relaxes up to 6 Å on each side of the interface, with the rest of the film rigid, and the same atoms of each slab alone. The values are those of the pair with the highest work of separation less the cost of its two cuts, which is the potential's less what the bare slabs gain in DFT. Band edges are the unstrained bulk crystals' in HSE06, plus spin–orbit shifts from r²SCAN in VASP where an element is as heavy as Cu (in a magnet, only with Se, Br, Te or I). They are lined up by the atoms' potentials in each slab's middle, and followed to the interface along any field there. Where a metal's carriers enter r²SCAN's own bands, they are read just behind the relaxed atoms. The crystals were relaxed once beforehand in VASP's r²SCAN+rVV10, and PET-MAD ranked their faces.", "check_against_measurements": {"summary": "The valence offsets were compared with published measurements on 103 pairs, whatever face was measured, and the conduction offsets on 40, many of them derived from measured gaps. They were 0.91 and 0.93 eV off (root mean square). Half of the valence offsets were within 0.38 eV, but 19 missed by over 1 eV, and the worst by 3.9 eV. Sorted afterwards, those with a face that is said to be made neutral by a partly filled plane, or with a warning of a field, did no better than predicting no change, and those with a gap of over 6 eV were about 1.2 eV off. The work and the dipole are unchecked. About a fifth of the library was added after this comparison: most of its magnets, ordered alloys and semimetals, every crystal of over 24 atoms, and those with Pr, Nd or a noble gas.", "properties": {"valence offset": {"bar": "missed, with a mean error in a change of 0.92 eV, against a bar of 0.35 and 1.76 for predicting no change", "least_change_taken_as_resolved": "0.95 eV"}, "conduction offset": {"bar": "missed, with a mean error in a change of 0.70 eV, against a bar of 0.35 and 1.42 for predicting no change", "least_change_taken_as_resolved": "0.95 eV"}}}, "known_limit": "Our DFT code often warns that a k-mesh, which is shifted off Γ, lacks the crystal's symmetry. For 107 bulk crystals with that warning, the HSE06 gaps were within 0.1 eV of VASP's. Its effect on the slabs is untested.", "no_result": "PbO₂ has no gap in HSE06 with spin–orbit coupling.", "run_times": ["r²SCAN+rVV10 potentials and edges of a bulk crystal in our DFT code, 2 runs (4 to 6 atoms): 8 to 19 s each on 16 vCPUs (Intel Xeon).", "HSE06 band edges of a bulk crystal in our DFT code, 2 runs (4 to 6 atoms): 9 to 13 s each on 16 vCPUs (AMD EPYC).", "structure search with the learned potential PET-MAD and D3 (168 atoms): 310 s on 16 vCPUs (AMD EPYC)."]}